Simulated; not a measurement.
{"property": "nucleation of a metal on a surface: a small cluster, flat against heaped", "metal": "Re", "atoms": 4, "substrate": "Cu(100)", "series": ["Re clusters on Cu(100), by the number of atoms", "Clusters of 4 atoms on Cu(100), by the metal", "Clusters of 4 Re atoms, by the substrate"], "slab": "The slab was cut from the bulk crystal, and its lowest 32 atoms are held. Its cell has 80 atoms.", "method": "Plane-wave PAW DFT, with a dipole correction, a 3×3 k-mesh and 0.15 eV of Gaussian smearing, from which the energies are extrapolated to none. r²SCAN+rVV10 (cutoff 450 eV) chose the structures. RPBE (420 eV) and PBEsol (420 eV) relaxed those again wherever they give a value, with no wider search. Each of these has its own lattice constant. In the DFT code each final energy had a search for lower electronic states with collinear spins, which doesn't try every magnetic order. There is no spin–orbit, zero-point or thermal term, and no vibrations were calculated. The free atom is in each method's lowest state, which needn't be the real atom's.", "search": "The learned potentials PET-MAD-S v1.6.0 and PET-OMat-S v1.0.0 (with D3) relaxed 220 random, grown and altered starts, and any that split or came within 4.3 Å of its periodic image was dropped. r²SCAN+rVV10 at 450 eV on a 2×2 k-mesh shifted off Γ began to relax 9 of their low structures, and went on with 7, of which 2 had the full settings. A potential also chose some of the relaxations' steps, but every structure here ends on DFT's own forces (at most 0.06 eV/Å, or 0.08 in the other relaxed methods).", "definitions": "A cluster is heaped if an atom sits on top of others, or stands over 1.2 Å above one and clearly further from the slab, so an upright one counts. Any other is called flat, and can be tilted, puckered or even three-dimensional. Either may be a saddle. One under which a bond of the slab has parted counts apart, as reacted. Reactions, alloying and defects weren't searched for. But for their difference, the energies are of the lower of flat and heaped, and a positive binding is a gain.", "known_errors": "This method missed our own marks against measurements. In r²SCAN+rVV10, dimers' binding on metals had a median error of 47% (0.09 eV; always guessing the measured median gives 34%), too strong in 6 of 14, with the right sign in 10 of 11 changes over 0.1 eV. Lone atoms' binding, nearly all on metals, had a median error of 26% (0.53 eV; always guessing the measured median gives 15%), too strong in 21 of 26, with the right sign in 48 of 62 changes over 0.1 eV. Whether the flat cluster of six is the lower gave the observed wetting in 50 of 59 pairs, and wrongly said 'wets' in 9 and 'does not wet' in 0, while guessing that metals alone are wetted gets 50. No nitride, silica or passivated face was among these. A search of twice the effort from another seed, on 25 random pairs of this sort, ended over 0.1 eV lower for 8 of 129 structures and as much higher for 1 (by at most 1.2 eV, or 11% of that one's binding against free atoms). It found 6 forms that the first hadn't, and missed 3. With a denser mesh (and a metal one layer thicker) or a wider sheet, the binding per atom of 12 clusters of four against free atoms moved by at most 0.09 eV (2%). Heaped less flat moved by at most 0.11 eV (10% of its mean size), but for one case whose new search missed the lowest heap, by 2.0 eV.", "energies_eV": {"heaped less flat, for the whole cluster (positive if flat is lower)": {"r²SCAN+rVV10": 2.19, "RPBE": 1.66, "PBEsol": 1.99}, "binding per atom, against lone adatoms": {"r²SCAN+rVV10": 2.2, "RPBE": 2.28, "PBEsol": 2.59}, "binding of the last atom, against a lone adatom": {"r²SCAN+rVV10": 4.19, "RPBE": 4.24, "PBEsol": 4.75}, "energy per atom over the bulk metal": {"r²SCAN+rVV10": 2.2, "RPBE": 2.08, "PBEsol": 2.24}, "binding per atom, against free atoms": {"r²SCAN+rVV10": 5.76, "RPBE": 4.96, "PBEsol": 6.55}, "binding against two clusters, of 2 and 2 atoms": {"r²SCAN+rVV10": 3.78, "RPBE": 3.73, "PBEsol": 4.06}}, "agreement_on_the_sign": {"heaped less flat, for the whole cluster (positive if flat is lower)": "all 3 methods agree", "binding per atom, against lone adatoms": "all 3 methods agree"}, "changes_of_form": ["Of the heaped structures that r²SCAN+rVV10 followed, 3 became flat. So the one that is given may be barely stable, or a saddle."], "structures_in_r²SCAN+rVV10": {"surface_cell_ang": [[10.07, 0.0], [0.0, 10.07]], "flat": {"shape": "planar", "raised_atoms": 0, "distances_between_neighbours_ang": [2.34, 2.34, 2.34, 2.34, 3.3, 3.31], "each_atom's_nearest_in_the_slab_ang": ["Cu 2.59, Cu 2.59, Cu 2.60, Cu 2.61", "Cu 2.59, Cu 2.59, Cu 2.60, Cu 2.61", "Cu 2.59, Cu 2.59, Cu 2.60, Cu 2.61", "Cu 2.59, Cu 2.59, Cu 2.60, Cu 2.61"], "heights_over_the_clean_slab's_highest_atom_but_H_ang": [1.84, 1.84, 1.84, 1.84], "largest_move_of_a_slab_atom_but_H_ang": 0.17, "bader_charge_e": 0.11, "atoms'_Hirshfeld_moments_muB": [0.8, 0.8, -0.8, -0.8], "moment_of_the_cell_muB": 0.0, "work_function_eV": 4.66, "binding_within_the_cluster_lifted_off_and_frozen_eV": 11.56, "binding_of_that_frozen_cluster_to_the_slab_eV": 11.48, "distance_to_its_periodic_image_ang": 7.7, "atoms_from_its_middle_ang": ["Re 1.17 -1.17 0.00", "Re -1.17 1.17 0.00", "Re 1.17 1.17 0.00", "Re -1.17 -1.17 0.00"], "nearest_slab_atoms_ang": ["Cu 2.59 0.00 -1.82", "Cu 0.00 -2.59 -1.82", "Cu -0.01 2.59 -1.82", "Cu -2.59 0.00 -1.82", "Cu 0.00 0.00 -2.01", "Cu 2.52 -2.53 -1.77", "Cu 2.52 2.52 -1.78", "Cu -2.52 -2.52 -1.78", "Cu -2.53 2.53 -1.77"]}, "heaped": {"shape": "three-dimensional", "raised_atoms": 1, "distances_between_neighbours_ang": [2.29, 2.29, 2.37, 2.37, 2.78, 3.03], "each_atom's_nearest_in_the_slab_ang": ["Cu 2.52, Cu 2.54, Cu 2.54, Cu 2.66", "Cu 2.47, Cu 2.53, Cu 2.62, Cu 2.66", "Cu 3.65", "Cu 2.47, Cu 2.53, Cu 2.62, Cu 2.66"], "heights_over_the_clean_slab's_highest_atom_but_H_ang": [1.76, 1.8, 3.47, 1.8], "largest_move_of_a_slab_atom_but_H_ang": 0.17, "bader_charge_e": 0.25, "atoms'_Hirshfeld_moments_muB": [0.6, 0.7, -0.1, 0.7], "moment_of_the_cell_muB": 2.1, "work_function_eV": 4.07, "binding_within_the_cluster_lifted_off_and_frozen_eV": 11.63, "binding_of_that_frozen_cluster_to_the_slab_eV": 9.21, "distance_to_its_periodic_image_ang": 7.7, "atoms_from_its_middle_ang": ["Re 1.03 -1.03 -0.45", "Re 0.81 1.33 -0.41", "Re -0.52 0.52 1.26", "Re -1.33 -0.81 -0.41"], "nearest_slab_atoms_ang": ["Cu -0.26 0.26 -2.37", "Cu 2.33 -2.33 -2.17", "Cu -2.78 0.26 -2.19", "Cu -0.26 2.78 -2.19", "Cu 2.42 0.22 -2.16", "Cu -0.22 -2.42 -2.16", "Cu -2.77 -2.29 -2.09", "Cu 2.29 2.77 -2.09"]}}, "lone_adatom": {"binding_against_the_free_atom_eV": {"r²SCAN+rVV10": 3.56, "RPBE": 2.68, "PBEsol": 3.95}, "in_r²SCAN+rVV10": {"each_atom's_nearest_in_the_slab_ang": ["Cu 2.48, Cu 2.49, Cu 2.49, Cu 2.49"], "heights_over_the_clean_slab's_highest_atom_but_H_ang": [1.73], "largest_move_of_a_slab_atom_but_H_ang": 0.07, "bader_charge_e": 0.06, "atoms'_Hirshfeld_moments_muB": [3.6], "moment_of_the_cell_muB": 4.1, "work_function_eV": 4.42}}, "free_atom's_unpaired_electrons": {"r²SCAN+rVV10": 5.0, "RPBE": 5.0, "PBEsol": 5.0}, "bulk_metal_cohesive_energy_eV": {"r²SCAN+rVV10": 7.96, "RPBE": 7.04, "PBEsol": 8.79}, "clean_slab_in_r²SCAN+rVV10": {"work_function_eV": 4.6}, "other_runs": "Those of the lone adatom, the clean slab and the other references are in this pair's record of two atoms, and each smaller cluster's in its own.", "run_times": ["search for a cluster's structures on the learned potential PET-MAD-S v1.6.0 (84 atoms): 544 s on 8 vCPUs (AMD EPYC).", "search for a cluster's structures on the learned potential PET-OMat-S v1.0.0 (84 atoms): 437 s on 8 vCPUs (AMD EPYC).", "r²SCAN+rVV10 points of a first look at a cluster (first steps chosen on PET-MAD-S v1.6.0, corrected to them), in the DFT code, 7 runs (84 atoms): 25 to 37 s each on one H100.", "r²SCAN+rVV10 points of a first look at a cluster (first steps chosen on PET-OMat-S v1.0.0, corrected to them), in the DFT code, 2 runs (84 atoms): 25 to 37 s each on one H100.", "r²SCAN+rVV10 points that relax a cluster (first steps chosen on PET-MAD-S v1.6.0, corrected to them), in the DFT code, 6 runs (84 atoms): 49 to 89 s each on one H100.", "r²SCAN+rVV10 points that relax a cluster (first steps chosen on PET-OMat-S v1.0.0, corrected to them), in the DFT code (84 atoms): 50 s on one H100.", "r²SCAN+rVV10 points that relax a cluster, with the search for lower states (first steps chosen on PET-MAD-S v1.6.0, corrected to them), in the DFT code, 2 runs (84 atoms): 72 to 78 s each on one H100.", "RPBE points that relax a cluster, with the search for lower states (first steps chosen on PET-MAD-S v1.6.0, corrected to them), in the DFT code, 2 runs (84 atoms): 63 to 78 s each on one H100.", "PBEsol points that relax a cluster, with the search for lower states (first steps chosen on PET-MAD-S v1.6.0, corrected to them), in the DFT code, 2 runs (84 atoms): 42 to 59 s each on one H100.", "r²SCAN+rVV10 single points of a cluster lifted off its slab, with the search for lower states, in the DFT code, 2 runs (4 atoms): 16 to 19 s each on one H100."]}